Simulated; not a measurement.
{"property": "how strain changes a point defect's energies", "host": "anatase TiO2", "formula": "TiO2", "defect": "a vacancy of Ti", "symbol": "v_Ti", "method": "Plane-wave PAW DFT, in a supercell of 162 sites with one k-point away from Γ, Gaussian smearing of 0.01 eV and no symmetry, at 0 K and without vibrations, dispersion or spin–orbit coupling. Each charge starts from its own lowest site, structure and spin, which a search of many sites, rebonded shapes and random moves had found in r²SCAN and HSE06, without strain and with an older build. HSE06 relaxed the atoms to 0.005 eV/Å without strain, and to 0.01 at each strain of the series. DD-r²SCAN and r²SCAN each moved the atoms again, without strain. Each method has its own lattice and elastic constants, and its cutoff's middle is 510 eV in HSE06, 570 eV in DD-r²SCAN and 570 eV in r²SCAN. DD-r²SCAN is a dielectric-dependent global hybrid on r²SCAN, whose 16.6% of exact exchange is the inverse of r²SCAN's optical permittivity. Each relaxed cell was searched for lower electronic states, with an open shell's net spin held. A strained one starts from the unstrained structure and magnetic order, so another form may come lower under strain. Dipoles come from the stress less the perfect supercell's, averaged over the defect's own symmetry. Charged formation energies have Kumagai and Oba's correction, with r²SCAN's static permittivity and its slope in the strain. Their dipoles take the band edge's own slope, in place of the program's estimated offset.", "known_error": "Against measurements, and as a share of their mean size, HSE06 missed the volumes of 12 dopants in Si, Ge, GaAs and diamond by 20% on average, the pressure shifts of 16 levels in Si, Ge, GaAs and InP by 19%, and the traceless dipoles of 6 defects in Si and diamond by 26%, with every clear sign right. Most of those levels' shifts are largely the band's own. No other host was checked, and so no oxide or nitride.", "definitions": "Strain and stress are positive in tension. The conventional cell's a lies along x and its b in the plane of x and y, and tensors are listed as xx, yy, zz, yz, xz and xy. The elastic dipole is minus the formation energy's slope in the strain, with the atoms' chemical potentials fixed. The relaxation volume is that energy's slope in the pressure, where 1 Å³ is 6.24 meV/GPa. It's the crystal's change of volume at a fixed number of sites. An atom's listed neighbours are only its nearest, and may leave out bonds that are over about a tenth longer. So these volumes and the series leave out the new site that a vacancy's atom may take elsewhere, which its formation volume and enthalpy would include. A charged defect's values depend on where its electrons go, and have the Fermi level tied to the valence band's top unless they name the conduction band. Where a strain splits either edge, dipoles and slopes take its mean, while the series takes the highest valence state and the lowest conduction one. Under biaxial strain the crystal is a film on the named plane with a free face, and under uniaxial stress a bar along the named direction with free sides, both by linear elasticity. Slopes are for the printed orientation under each equivalent plane or direction. The series takes at each sign the one that lowers the energy most, as if the defect could turn. Each charge is oriented and turned by itself, so the difference of two charges' printed slopes needn't be a level's. The values hold only for the printed form and its copies under the host's symmetry. Any form on an unlike site or along an unlike bond wasn't strained, though it can lie close in energy and have slopes of the other sign.", "notes": ["This host's static permittivity grows quickly under tension, and its inverse is extrapolated linearly, so charged states' values there are less sure.", "At the charge 0: The search had doubts of its own about this state, such as a rearranged host or a poor fit to a point charge.", "All the methods share a supercell and k-point that needn't have the host's symmetry. Where an unpaired electron has nearly equal orbitals to choose from, that can pick one or turn the dipole.", "At a volume change of +1.5% in HSE06, the charge 0 may have changed its form, as an atom moved 0.36 Å.", "At a biaxial strain of +2% in HSE06, the charge 0 may have changed its form, as an atom moved 0.34 Å.", "In HSE06 the correction for the charge's images gives +4 Å³ of the relaxation volume of the charge -4, which is less sure for that."], "host_crystal": {"space_group": "I4_1/amd", "a_b_c_Å": {"HSE06": [3.759, 3.759, 9.586], "DD-r²SCAN": [3.758, 3.758, 9.541], "r²SCAN": [3.777, 3.777, 9.581]}, "volume_per_atom_Å3": {"HSE06": 11.29, "DD-r²SCAN": 11.23, "r²SCAN": 11.39}, "bulk_modulus_GPa": {"HSE06": 201, "DD-r²SCAN": 204, "r²SCAN": 189}, "elastic_constants_in_HSE06_GPa": {"C11": 371, "C12": 164, "C13": 159, "C33": 227, "C44": 53, "C66": 67}, "band_gap_eV": {"HSE06": 3.71, "DD-r²SCAN": 4.0, "r²SCAN": 2.52}, "gap_under_pressure_meV_per_GPa": {"HSE06": -1.3, "DD-r²SCAN": -1.5, "r²SCAN": -3.4}, "dipole_to_add_per_unit_charge_for_the_conduction_band_in_HSE06_eV": [3.4, 3.4, -2.6, 0.0, 0.0, 0.0]}, "states": [{"charge": 0, "net_spin_μB": 2, "structure_in_HSE06": {"point_group_within_0.04_Å": "1", "in_words": "One O lies between the sites, with 1 O at 1.18 Å. A site of Ti, which in the perfect crystal has 6 neighbours at a mean 1.94 Å, is empty, with 1 O at 1.48 Å, 2 O at 1.95 to 1.98 Å and 2 O at 2.27 Å from its middle. A site of O, which in the perfect crystal has 3 neighbours at a mean 1.94 Å, is empty, with 2 Ti at 2.17 to 2.26 Å from its middle. The host's other largest moves are O by 0.68 Å, O by 0.34 Å, O by 0.32 Å and O by 0.32 Å. The largest moments, in μB, are 0.96 on O and 0.90 on O.", "nearest_atoms_Å": ["O -0.21 -0.47 -0.09", "O 0.71 -1.21 -0.19", "O 0.96 2.12 -0.64", "O 2.96 0.18 0.31", "O -2.49 0.23 1.55", "Ti -2.96 0.23 -0.22", "Ti -0.78 0.25 2.50", "O 1.06 0.11 -2.44", "O 0.94 0.29 2.10"]}, "Bader_charges_and_volumes_in_HSE06": "O -0.01 e and 12.0 Å³; the perfect host's O -1.23 e and 13.6 Å³; the perfect host's Ti +2.45 e and 6.8 Å³", "elastic_dipole_eV": {"HSE06": [10.8, 8.9, 10.6, 1.4, -0.9, 0.1], "DD-r²SCAN": [8.3, 7.1, 9.0, 1.5, -1.1, 0.2], "r²SCAN": [7.5, 6.4, 7.6, 1.3, -1.0, 0.3]}, "relaxation_volume_Å3": {"HSE06": 8.2, "DD-r²SCAN": 6.7, "r²SCAN": 6.3}, "slopes_of_the_formation_energy": {"meV_per_%_of_biaxial_strain": {"(0 0 1)": {"HSE06": -49, "DD-r²SCAN": -28, "r²SCAN": -28}}, "meV_per_%_of_strain_under_uniaxial_stress": {"[1 0 0]": {"HSE06": -31, "DD-r²SCAN": -19, "r²SCAN": -18}, "[0 1 0]": {"HSE06": -8, "DD-r²SCAN": -4, "r²SCAN": -5}}}}, {"charge": -4, "net_spin_μB": 0, "structure_in_HSE06": {"point_group_within_0.1_Å": "-42m", "in_words": "A site of Ti, which in the perfect crystal has 6 neighbours at a mean 1.94 Å, is empty, with 4 O at 2.02 Å and 2 O at 2.33 Å from its middle. The host's other largest moves are O by 0.36 Å and O by 0.36 Å.", "nearest_atoms_Å": ["O -1.96 0.01 -0.46", "O 0.00 -1.97 0.48", "O -0.01 1.97 0.48", "O 1.97 0.01 -0.46", "O 0.00 0.00 -2.32", "O 0.00 0.00 2.34"]}, "elastic_dipole_eV": {"HSE06": [18.4, 18.4, -1.9, 0.0, 0.0, 0.0], "DD-r²SCAN": [17.1, 17.1, -3.3, 0.0, 0.0, 0.0], "r²SCAN": [15.9, 15.9, -4.0, 0.0, 0.0, 0.0]}, "relaxation_volume_Å3": {"HSE06": 4.7, "DD-r²SCAN": 3.4, "r²SCAN": 2.4}, "relaxation_volume_with_the_Fermi_level_at_the_conduction_band_Å3": {"HSE06": 5.6, "DD-r²SCAN": 4.4, "r²SCAN": 4.6}, "slopes_of_the_formation_energy": {"meV_per_%_of_biaxial_strain": {"(0 0 1)": {"HSE06": -394, "DD-r²SCAN": -388, "r²SCAN": -377}}, "meV_per_%_of_strain_under_uniaxial_stress": {"[1 0 0], [0 1 0]": {"HSE06": -157, "DD-r²SCAN": -156, "r²SCAN": -153}}}}], "levels": [{"transition": "(0/-4)", "above_the_valence_band_eV": {"HSE06": 1.87, "DD-r²SCAN": 1.95, "r²SCAN": 1.05}, "growth_of_its_distance_from_the_valence_band_meV_per_GPa": {"HSE06": -5, "DD-r²SCAN": -5, "r²SCAN": -6}, "growth_of_its_distance_from_the_conduction_band_meV_per_GPa": {"HSE06": 4, "DD-r²SCAN": 4, "r²SCAN": 3}}], "agreement_of_the_methods": "Each of the defect's volumes and slopes has 3 methods. Of the 10 that aren't close to zero, they agree on every sign, and their range is a median 30% of the largest size. They agree on the order of the charges' volumes.", "series_in_HSE06": {"hydrostatic_pressure": {"volume_change_%": [-1.5, 0.0, 1.5], "pressure_GPa": [3.09, 0.0, -2.93], "band_gap_eV": [3.703, 3.708, 3.711], "charge_0": {"change_in_formation_energy_meV": [130, 0, -205], "mean_distance_from_an_empty_site_of_Ti_to_its_neighbours_less_any_that_has_left_its_site_Å": [1.964, 1.988, 2.025]}, "charge_-4": {"change_in_formation_energy_meV": [70, 0, -109], "mean_distance_from_an_empty_site_of_Ti_to_its_neighbours_Å": [2.103, 2.124, 2.148]}, "(0/-4)_above_the_valence_band_eV": [1.856, 1.871, 1.895]}, "biaxial_strain_on_(0 0 1)": {"strain_%": [-2.0, -1.0, 0.0, 1.0, 2.0], "stress_GPa": [-6.25, -3.12, 0.0, 3.17, 6.36], "volume_change_per_unit_strain": 0.6, "band_gap_eV": [3.934, 3.819, 3.708, 3.61, 3.522], "rise_of_the_valence_top_beyond_its_mean_slope_meV": [-16, -7, 0, -5, -17], "charge_0": {"change_in_formation_energy_meV": [-51, 11, 0, -101, -299], "mean_distance_from_an_empty_site_of_Ti_to_its_neighbours_less_any_that_has_left_its_site_Å": [1.96, 1.974, 1.988, 2.009, 2.02]}, "charge_-4": {"change_in_formation_energy_meV": [741, 394, 0, -404, -847], "mean_distance_from_an_empty_site_of_Ti_to_its_neighbours_Å": [2.118, 2.12, 2.124, 2.13, 2.137]}, "(0/-4)_above_the_valence_band_eV": [2.069, 1.967, 1.871, 1.795, 1.734]}, "uniaxial_stress_along_[1 0 0]_unless_another_is_named": {"strain_%": [-1.0, 0.0, 1.0], "stress_GPa": [-2.52, 0.0, 2.47], "volume_change_per_unit_strain": 0.24, "band_gap_eV": [3.755, 3.708, 3.671], "rise_of_the_valence_top_beyond_its_mean_slope_meV": [-5, 0, -3], "charge_0": {"direction": ["[0 1 0]", null, "[1 0 0]"], "change_in_formation_energy_meV": [-1, 0, -62], "mean_distance_from_an_empty_site_of_Ti_to_its_neighbours_less_any_that_has_left_its_site_Å": [1.983, 1.988, 2.001]}, "charge_-4": {"change_in_formation_energy_meV": [167, 0, -153], "mean_distance_from_an_empty_site_of_Ti_to_its_neighbours_Å": [2.122, 2.124, 2.127]}, "(0/-4)_above_the_valence_band_eV": [1.913, 1.871, 1.848]}}, "run_times": ["HSE06 relaxation and search for lower states of the perfect supercell, in the DFT code (162 atoms): 39 s on one H200.", "HSE06 relaxation and search for lower states, in the DFT code, 2 runs (161 atoms): 34 to 37 s each on one H200.", "HSE06 relaxations and searches for lower states under strain of the perfect supercell, in the DFT code, 3 runs (162 atoms): 61 to 113 s each on one H200.", "HSE06 relaxations and searches for lower states under strain of the perfect supercell, in the DFT code (162 atoms): 71 s on one H100.", "HSE06 relaxations and searches for lower states under strain, in the DFT code, 2 runs (161 atoms): 211 to 216 s each on one H200.", "DD-r²SCAN relaxation and search for lower states of the perfect supercell, in the DFT code (162 atoms): 51 s on one H200.", "DD-r²SCAN relaxation and search for lower states, in the DFT code, 2 runs (161 atoms): 46 to 47 s each on one H200.", "r²SCAN relaxation and search for lower states of the perfect supercell, in the DFT code (162 atoms): 199 s on 8 vCPUs (AMD EPYC).", "r²SCAN relaxation and search for lower states, in the DFT code, 2 runs (161 atoms): 209 to 320 s each on 8 vCPUs (AMD EPYC)."]}